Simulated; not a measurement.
{"property": "segregation of a dopant, solute or vacancy to a planar fault", "host": "ZnO", "host_structure": "wurtzite", "fault": "inversion domain boundary of the type IDB* on (1 0 -1 0)", "guest": "Se on a site of O, neutral", "series": ["Guests on sites of O at the inversion domain boundary of the type IDB* on (1 0 -1 0) in wurtzite ZnO"], "definition": "A segregation energy is that of the cell with the guest at a site, less that with it at the reference, 7.5 Å from the fault's middle. A negative one means that the fault binds the guest. The two elements change places across the boundary, and one side is shifted by c/2, so that as built no like atoms bond. The record is for this charge alone, which needn't be the stable one.", "method": "r²SCAN, with plane waves and PAW, in a fixed periodic cell of 288 sites, in which the faults lie 17 Å apart and the guest 9.7 Å from its images. The learned potential PET-MAD, which knows no charge, relaxed 24 starts, with the guest or its neighbours pushed off each site. r²SCAN relaxed every atom, from each ideal site, shaken and without symmetry. The plane waves faded out smoothly about a cutoff of 540 eV, with Gaussian smearing of 0.01 eV, and energies are taken to zero width. The k-mesh was 2×2×1, shifted off Γ. The DFT code's search for lower electronic states ran on each final structure, and included magnetic ones. HSE06 and PBEsol repeated the main sites as single points on r²SCAN's structures, at 510 and 510 eV. The structures were scaled by 0.999 for PBEsol, which brings the pure host to that functional's own volume. There is no spin–orbit coupling, and no vibration or temperature. Neighbours are listed out to 2.40 Å, or to 1.22 times the nearest one's distance if that is more.", "known_errors": "No segregation energy has been checked against a measurement. Wider or longer cells moved ten guests' energies by 0.003 eV (3%) on average, and at most by 0.019. A search with about three times the starts, and harder shakes, changed one of 32 cases drawn at random by over 0.01 eV: an interstitial H, by 0.08. None of those guests had a lone pair.", "segregation_energy_on_the_site_nearest_the_fault's_middle_eV": {"r2SCAN": 0.049, "HSE06": 0.07, "PBEsol": 0.047}, "agreement": "The methods agree on the sign. They span 0.023, or 42% of their mean size.", "lowest_site_near_the_fault": {"height_ang": -3.77, "segregation_energy_eV": {"r2SCAN": -0.012, "HSE06": -0.012, "PBEsol": -0.011}}, "sites": [{"height_ang": -0.98, "segregation_energy_eV": {"r2SCAN": 0.049, "HSE06": 0.07, "PBEsol": 0.047}, "r2SCAN": {"without_the_guest": {"neighbours_ang": "2 Zn at 1.952, 1 Zn at 1.969, 1 Zn at 2.029", "bader_charge_e": -1.3}, "neighbours_ang": "2 Zn at 2.321, 1 Zn at 2.341, 1 Zn at 2.429", "move_off_the_site_ang": 0.24, "bader_charge_e": -0.91, "gap_on_a_mesh_that_misses_the_band_edges_eV": 1.96}}, {"height_ang": -1.9, "segregation_energy_eV": {"r2SCAN": 0.03, "HSE06": 0.045, "PBEsol": 0.036}, "r2SCAN": {"without_the_guest": {"neighbours_ang": "2 Zn at 1.951, 1 Zn at 1.976, 1 Zn at 1.981", "bader_charge_e": -1.29}, "neighbours_ang": "2 Zn at 2.309, 1 Zn at 2.345, 1 Zn at 2.355", "move_off_the_site_ang": 0.07, "bader_charge_e": -0.87, "gap_on_a_mesh_that_misses_the_band_edges_eV": 2.04}}, {"height_ang": -3.77, "segregation_energy_eV": {"r2SCAN": -0.012, "HSE06": -0.012, "PBEsol": -0.011}, "r2SCAN": {"without_the_guest": {"neighbours_ang": "2 Zn at 1.969, 2 Zn at 1.977", "bader_charge_e": -1.29}, "neighbours_ang": "2 Zn at 2.327, 2 Zn at 2.350", "move_off_the_site_ang": 0.05, "bader_charge_e": -0.88, "gap_on_a_mesh_that_misses_the_band_edges_eV": 2.01}}, {"height_ang": -4.7, "segregation_energy_eV": {"r2SCAN": 0.005}, "r2SCAN": {"without_the_guest": {"neighbours_ang": "3 Zn at 1.970, 1 Zn at 1.979", "bader_charge_e": -1.29}, "neighbours_ang": "2 Zn at 2.327, 1 Zn at 2.337, 1 Zn at 2.352", "move_off_the_site_ang": 0.06, "bader_charge_e": -0.88, "gap_on_a_mesh_that_misses_the_band_edges_eV": 2.04}}, {"height_ang": -6.57, "segregation_energy_eV": {"r2SCAN": -0.002}, "r2SCAN": {"without_the_guest": {"neighbours_ang": "3 Zn at 1.971, 1 Zn at 1.978", "bader_charge_e": -1.29}, "neighbours_ang": "2 Zn at 2.327, 1 Zn at 2.338, 1 Zn at 2.352", "move_off_the_site_ang": 0.05, "bader_charge_e": -0.88, "gap_on_a_mesh_that_misses_the_band_edges_eV": 2.03}}, {"height_ang": -7.5, "role": "the reference", "stands_at_eV": 0.0, "r2SCAN": {"without_the_guest": {"neighbours_ang": "3 Zn at 1.970, 1 Zn at 1.979", "bader_charge_e": -1.29}, "neighbours_ang": "2 Zn at 2.327, 1 Zn at 2.337, 1 Zn at 2.352", "move_off_the_site_ang": 0.05, "bader_charge_e": -0.88, "gap_on_a_mesh_that_misses_the_band_edges_eV": 2.04}}], "relaxation_volume_at_the_reference_from_the_cell's_pressure_r2SCAN_ang3": 15.4, "clean_fault_r2SCAN": {"energy_mJ_per_m2": 167, "expansion_along_the_normal_ang": 0.059, "volume_for_each_site_ang3": 11.85}, "perfect_crystal_r2SCAN": {"space_group": "P6_3mc (186)", "unstrained_cell_to_which_the_indices_refer": {"a_ang": 3.236, "b_ang": 3.236, "c_ang": 5.212, "alpha": 90.0, "beta": 90.0, "gamma": 120.0}, "bulk_modulus_at_fixed_shape_and_sites_GPa": 150, "unstrained_gap_eV": 1.26}, "structures_r2SCAN": {"about": "The atoms are those nearest the guest, in Å from it, with z along the fault's normal.", "cell_ang": [[9.707, 0.0, 0.0], [0.0, 10.423, 0.0], [0.0, 0.0, 33.743]], "at_a_height_of_-0.98_ang": ["Se 0.000 0.000 0.000", "Zn -1.913 -0.540 -1.197", "Zn 1.913 -0.540 -1.197", "Zn 0.000 0.453 2.297", "Zn 0.000 2.429 -0.019", "Zn 0.000 -2.890 -0.118", "O 0.000 2.436 1.972", "O -1.686 -2.503 -1.097", "O 1.686 -2.503 -1.097", "O 3.301 0.225 -0.084", "O -3.301 0.225 -0.084", "O -1.671 -0.296 2.939", "O 1.671 -0.296 2.939", "O -1.674 0.205 -2.982", "O 1.674 0.205 -2.982", "O 0.000 -2.915 1.873", "O -1.624 2.896 -1.012", "O 1.624 2.896 -1.012"], "at_the_reference": ["Se 0.000 0.000 0.000", "Zn 1.871 -0.792 1.135", "Zn -1.871 -0.792 1.135", "Zn 0.000 -0.792 -2.198", "Zn 0.000 2.352 0.022", "Zn 0.000 -3.192 0.019", "O 3.297 -0.032 0.029", "O -3.297 -0.032 0.029", "O 0.000 2.697 -1.915", "O 1.668 2.699 0.998", "O -1.668 2.699 0.998", "O 1.663 -0.039 -2.904", "O -1.663 -0.039 -2.904", "O 0.000 -2.743 -1.920", "O 1.667 -2.744 1.006", "O -1.668 -2.744 1.006", "O 1.678 -0.037 2.931", "O -1.678 -0.037 2.931"]}, "run_times": ["r²SCAN relaxation of the perfect crystal, in the DFT code (4 atoms): 13 s on 8 vCPUs (AMD EPYC).", "a search of a boundary's structures on the learned potential PET-MAD (48 atoms): 48 s on 16 vCPUs (Intel Xeon).", "r²SCAN relaxation of a fault, with single points of it and of the perfect crystal, in the DFT code (48 atoms): 242 s on 16 vCPUs (AMD EPYC).", "a search of a guest's sites and forms on the learned potential PET-MAD (288 atoms): 381 s on 16 vCPUs (AMD EPYC).", "r²SCAN runs of the wide cell without a guest, in the DFT code, 2 runs (288 atoms): 40 to 182 s each on 16 vCPUs (AMD EPYC, Intel Xeon).", "r²SCAN relaxation and single point of a guest at one site, in the DFT code, 6 runs (288 atoms): 789 to 2,889 s each on 16 vCPUs (AMD EPYC, Intel Xeon).", "HSE06 single points on r²SCAN's structures, in the DFT code (288 atoms): 180 s on one H100.", "PBEsol search for the perfect crystal's volume, in the DFT code (4 atoms): 4 s on 8 vCPUs (AMD EPYC).", "PBEsol single points on r²SCAN's structures, in the DFT code, 4 runs (288 atoms): 490 to 830 s each on 16 vCPUs (Intel Xeon 6975P-C)."]}